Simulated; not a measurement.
{"material": "P-3m1 TiS₂(0001) on F-43m TiPtSn(110)", "family": "junctions of semiconductors and insulators", "design": {"substrate": "TiPtSn", "film": "TiS2", "fit": 1}, "method": "One abrupt interface between two stoichiometric slabs in vacuum, at 0 K, with the film strained to the substrate. Indices are on the axes of each space group's standard setting. Each crystal was relaxed beforehand in r²SCAN+rVV10 in VASP. The learned potential PET-MAD ranked its faces and endings, and with D3 chose the arrangement, and but for magnetic metals and some other magnets set the film's thinning and inner displacements and each slab's far face, which DFT holds as they are. r²SCAN+rVV10 in our DFT code (PAW, 480 eV, dipole correction) relaxed up to 6 Å on each side of the interface, and the same atoms of each slab alone, for up to three pairs of endings. The values are those of the pair with the highest work of separation less the cost of its two cuts, which is the potential's less what the bare slabs gain in DFT. Band edges are those of the unstrained bulk crystals in HSE06, plus any spin–orbit shift from r²SCAN in VASP, lined up by the atoms' potentials in each slab's middle, and followed to the interface along any field there.", "check_against_measurements": {"summary": "The valence offsets were compared with published measurements on 103 pairs, whatever face was measured, and the conduction offsets on 40, many of them derived from measured gaps. They were 0.91 and 0.93 eV off (root mean square). Half of the valence offsets were within 0.38 eV, but 19 missed by over 1 eV, and the worst by 3.9 eV. Sorted afterwards, those with a face that is said to be made neutral by a partly filled plane, or with a warning of a field, did no better than predicting no change, and those with a gap of over 6 eV were about 1.2 eV off. The work and the dipole are unchecked. About a fifth of the library was added after this comparison: most of its magnets, ordered alloys and semimetals, every crystal of over 24 atoms, and those with Pr, Nd or a noble gas.", "properties": {"valence offset": {"bar": "missed, with a mean error in a change of 0.92 eV, against a bar of 0.35 and 1.76 for predicting no change", "least_change_taken_as_resolved": "0.95 eV"}, "conduction offset": {"bar": "missed, with a mean error in a change of 0.70 eV, against a bar of 0.35 and 1.42 for predicting no change", "least_change_taken_as_resolved": "0.95 eV"}}}, "known_limit": "Our DFT code often warns that a k-mesh, which is shifted off Γ, lacks the crystal's symmetry. For 107 bulk crystals with that warning, the HSE06 gaps were within 0.1 eV of VASP's. Its effect on the slabs is untested.", "warnings": ["Nothing tests how far the two crystals would react in time, or whether this interface could be grown. Other faces, endings or oxygen contents can give very different values."], "caution": "Some of these results are doubtful; see the notes after them.", "substrate": {"formula": "TiPtSn", "space_group": "F-43m", "lattice_lengths_A": [6.178, 6.178, 6.178], "face": "(110)", "cells_in_the_ending": 1, "outer_planes_before_relaxing": "TiPtSn, TiPtSn at 2.2 Å", "on_the_relaxed_bare_face": "each element's outermost atom lies at a depth of 0.0 Å for Sn, 0.4 Å for Ti and 0.4 Å for Pt", "hse06_gap_eV": 1.21, "r2scan_rvv10_gap_without_spin_orbit_coupling_eV": 0.99, "spin_orbit_coupling_included": true, "bare_ionisation_energy_eV": 4.86, "bare_electron_affinity_eV": 3.65}, "film": {"formula": "TiS2", "space_group": "P-3m1", "lattice_lengths_A": [3.412, 3.412, 5.724], "face": "(0001)", "cells_in_the_ending": 1, "outer_planes_before_relaxing": "S, Ti at 1.4 Å, S at 2.8 Å", "on_the_relaxed_bare_face": "each element's outermost atom lies at a depth of 0.0 Å for S and 1.4 Å for Ti", "note": "The lattice lengths are the unstrained crystal's, and the bare levels the strained film's.", "hse06_gap_eV": 0.61, "r2scan_rvv10_gap_without_spin_orbit_coupling_eV": 0.12, "spin_orbit_coupling_included": false, "bare_ionisation_energy_eV": 6.28, "bare_electron_affinity_eV": 5.66}, "fit": "8 cells of TiS₂(0001) on 3 of TiPtSn(110), with [1-100] along [001], in 81.0 Å² and 195 atoms; the film is strained by +4.5% and −4.0% in the plane and +0.1% along its normal", "values": {"valence_offset_eV": 0.21, "conduction_offset_eV": -0.38, "work_of_separation_J_per_m2": 1.4, "shortest_distance_across_A": 2.35, "interface_dipole_eV": 1.62, "alignment": "straddling (type I), with the lower conduction edge in TiS₂ and the higher valence edge in TiS₂"}, "standard_errors": {}, "definitions": {"valence_offset_eV": "The film's valence edge less the substrate's.", "conduction_offset_eV": "The film's conduction edge less the substrate's.", "work_of_separation_J_per_m2": "The energy to part the interface into two relaxed slabs, with the film still strained.", "shortest_distance_across_A": "The shortest distance between an atom of the substrate and one of the film.", "interface_dipole_eV": "How far joining raises the film's levels against the substrate's, from where a common vacuum level puts them."}, "search": ["the learned potential PET-MAD, with D3's dispersion, relaxed 32 placings, and has a work of separation of 1.65 J/m² for this one", "TiPtSn ends, before relaxing and in one cell of its face, in TiPtSn, TiPtSn at 2.2 Å", "TiS₂ ends, before relaxing and in one cell of its face, in S, Ti at 1.4 Å, S at 2.8 Å"], "other_endings": [], "bonding": "shortest distance across 2.35 Å (S–Pt, the film's atom first); contacts within 1.17 times their covalent radii and 0.7 Å of both atoms' shortest: S–Pt 3.7 per nm² at 2.35–2.48 Å, S–Ti 8.6 per nm² at 2.43–2.89 Å, S–Sn 2.5 per nm² at 2.60–2.63 Å", "structure": {"cell_A": [[0.0, 6.178, 0.0], [-13.107, 0.0, 0.0], [0.0, 0.0, 57.6]], "symbols": "Ti Pt Sn Ti Pt Sn Ti Pt Sn Ti Pt Sn Ti Pt Sn Ti Pt Sn Ti Pt Sn Ti Pt Sn Ti Pt Sn Ti Pt Sn Ti Pt Sn Ti Pt Sn Ti Pt Sn Ti Pt Sn Ti Pt Sn Ti Pt Sn Ti Pt Sn Ti Pt Sn Ti Pt Sn Ti Pt Sn Ti Pt Sn Ti Pt Sn Ti Pt Sn Ti Pt Sn Ti Pt Sn Ti Pt Sn Ti Pt Sn Ti Pt Sn Ti Pt Sn Ti Pt Sn Ti Pt Sn Ti Pt Sn Ti Pt Sn S Ti S S Ti S S Ti S S Ti S S Ti S S Ti S S Ti S S Ti S S Ti S S Ti S S Ti S S Ti S S Ti S S Ti S S Ti S S Ti S S Ti S S Ti S S Ti S S Ti S S Ti S S Ti S S Ti S S Ti S S Ti S S Ti S S Ti S S Ti S S Ti S S Ti S S Ti S S Ti S", "substrate_atoms": 99, "positions_from_the_learned_potential_A": [[-4.37, 6.03, 7.05], [-6.55, 4.55, 7.05], [-8.73, 2.91, 6.7], [-6.55, 3.08, 9.05], [-8.74, 1.53, 9.09], [-6.55, 0.02, 9.13], [-8.74, 6.18, 11.28], [-6.56, 4.63, 11.27], [-4.37, 3.09, 11.26], [-6.55, 3.09, 13.44], [-4.37, 1.54, 13.44], [-6.55, 0.0, 13.44], [-8.74, 6.18, 15.63], [-6.55, 4.63, 15.63], [-8.74, 3.09, 15.63], [-6.55, 3.09, 17.81], [-8.74, 1.54, 17.81], [-6.55, 0.0, 17.81], [-8.74, 0.0, 20.0], [-6.55, 4.63, 20.0], [-8.74, 3.09, 20.0], [-6.55, 3.09, 22.18], [-8.74, 1.54, 22.18], [-6.55, 0.0, 22.18], [-8.75, 6.17, 24.34], [-6.56, 4.61, 24.34], [-8.76, 3.09, 24.35], [-6.55, 3.09, 26.43], [-8.74, 1.49, 26.51], [-6.55, 0.03, 26.45], [-8.68, 0.09, 28.85], [-6.56, 4.77, 28.58], [-8.68, 3.21, 28.45], [-13.1, 6.03, 7.05], [-2.18, 4.55, 7.05], [-4.36, 2.91, 6.7], [-2.18, 3.08, 9.05], [-4.37, 1.53, 9.09], [-2.18, 0.02, 9.13], [-4.37, 6.18, 11.28], [-2.19, 4.63, 11.27], [-0.0, 3.09, 11.26], [-2.18, 3.09, 13.44], [-0.0, 1.54, 13.44], [-2.18, 0.0, 13.44], [-4.37, 6.18, 15.63], [-2.18, 4.63, 15.63], [-4.37, 3.09, 15.63], [-2.18, 3.09, 17.81], [-4.37, 1.54, 17.81], [-2.18, 0.0, 17.81], [-4.37, 0.0, 20.0], [-2.18, 4.63, 20.0], [-4.37, 3.09, 20.0], [-2.18, 3.09, 22.18], [-4.37, 1.54, 22.18], [-2.18, 0.0, 22.18], [-4.35, 6.17, 24.34], [-2.17, 4.65, 24.38], [-4.35, 3.09, 24.35], [-2.18, 3.13, 26.52], [-4.36, 1.49, 26.51], [-2.14, 0.06, 26.54], [-4.43, 0.08, 28.86], [-2.3, 4.74, 28.62], [-4.44, 3.2, 28.47], [-8.73, 6.03, 7.05], [-10.92, 4.55, 7.05], [-13.1, 2.91, 6.7], [-10.92, 3.08, 9.05], [-0.0, 1.53, 9.09], [-10.92, 0.02, 9.13], [-13.11, 6.18, 11.28], [-10.92, 4.63, 11.27], [-8.74, 3.09, 11.26], [-10.92, 3.09, 13.44], [-8.74, 1.54, 13.44], [-10.92, 0.0, 13.44], [0.0, 6.18, 15.63], [-10.92, 4.63, 15.63], [0.0, 3.09, 15.63], [-10.92, 3.09, 17.81], [0.0, 1.54, 17.81], [-10.92, 0.0, 17.81], [0.0, 0.0, 20.0], [-10.92, 4.63, 20.0], [0.0, 3.09, 20.0], [-10.92, 3.09, 22.18], [0.0, 1.54, 22.18], [-10.92, 0.0, 22.18], [-13.11, 0.03, 24.37], [-10.94, 4.65, 24.38], [-0.0, 3.1, 24.36], [-10.92, 3.13, 26.51], [-0.0, 1.59, 26.58], [-10.96, 0.06, 26.53], [-13.09, 0.22, 29.15], [-10.81, 4.76, 28.63], [-13.1, 3.41, 28.49], [-13.1, 0.99, 50.9], [-11.47, 6.1, 49.5], [-11.46, 1.97, 48.1], [-13.1, 0.9, 45.18], [-11.46, 6.03, 43.78], [-11.46, 1.88, 42.37], [-13.1, 0.9, 39.45], [-11.46, 6.03, 38.05], [-11.46, 1.88, 36.65], [-0.01, 0.84, 33.9], [-11.49, 5.96, 32.52], [-11.57, 1.69, 30.87], [-3.27, 0.99, 50.9], [-1.64, 6.1, 49.5], [-1.63, 1.97, 48.1], [-3.27, 0.9, 45.18], [-1.63, 6.03, 43.78], [-1.63, 1.88, 42.37], [-3.27, 0.9, 39.45], [-1.63, 6.03, 38.05], [-1.63, 1.88, 36.65], [-3.36, 0.82, 33.75], [-1.63, 5.99, 32.52], [-1.55, 1.7, 30.87], [-1.63, 4.08, 50.9], [-13.11, 3.01, 49.5], [-13.1, 5.06, 48.1], [-1.63, 3.99, 45.18], [-13.1, 2.94, 43.78], [-13.1, 4.97, 42.37], [-1.63, 3.99, 39.45], [-13.1, 2.94, 38.05], [-13.1, 4.97, 36.65], [-1.69, 3.87, 33.76], [-0.0, 2.77, 32.48], [-0.01, 4.9, 31.13], [-6.55, 0.99, 50.9], [-4.91, 6.1, 49.5], [-4.91, 1.97, 48.1], [-6.55, 0.9, 45.18], [-4.91, 6.03, 43.78], [-4.91, 1.88, 42.37], [-6.55, 0.9, 39.45], [-4.91, 6.03, 38.05], [-4.91, 1.88, 36.65], [-6.56, 0.76, 33.63], [-4.89, 5.81, 32.34], [-4.86, 1.73, 30.69], [-4.91, 4.08, 50.9], [-3.28, 3.01, 49.5], [-3.27, 5.06, 48.1], [-4.91, 3.99, 45.18], [-3.27, 2.94, 43.78], [-3.27, 4.97, 42.37], [-4.91, 3.99, 39.45], [-3.27, 2.94, 38.05], [-3.27, 4.97, 36.65], [-4.93, 3.81, 33.63], [-3.2, 2.75, 32.33], [-3.15, 4.91, 30.91], [-9.83, 0.99, 50.9], [-8.19, 6.1, 49.5], [-8.19, 1.97, 48.1], [-9.83, 0.9, 45.18], [-8.19, 6.03, 43.78], [-8.19, 1.88, 42.37], [-9.83, 0.9, 39.45], [-8.19, 6.03, 38.05], [-8.19, 1.88, 36.65], [-9.77, 0.81, 33.76], [-8.22, 5.83, 32.33], [-8.26, 1.72, 30.69], [-8.19, 4.08, 50.9], [-6.55, 3.01, 49.5], [-6.55, 5.06, 48.1], [-8.19, 3.99, 45.18], [-6.55, 2.94, 43.78], [-6.55, 4.97, 42.37], [-8.19, 3.99, 39.45], [-6.55, 2.94, 38.05], [-6.55, 4.97, 36.65], [-8.19, 3.82, 33.62], [-6.57, 2.74, 32.26], [-6.56, 4.82, 30.91], [-11.46, 4.08, 50.9], [-9.83, 3.01, 49.5], [-9.83, 5.06, 48.1], [-11.46, 3.99, 45.18], [-9.82, 2.94, 43.78], [-9.83, 4.97, 42.37], [-11.46, 3.99, 39.45], [-9.82, 2.94, 38.05], [-9.83, 4.97, 36.65], [-11.42, 3.86, 33.77], [-9.91, 2.74, 32.32], [-9.97, 4.9, 30.91]], "relaxed_positions_A": [[-4.37, 6.03, 7.05], [-6.55, 4.55, 7.05], [-8.73, 2.91, 6.7], [-6.55, 3.08, 9.05], [-8.74, 1.53, 9.09], [-6.55, 0.02, 9.13], [-8.74, 6.18, 11.28], [-6.56, 4.63, 11.27], [-4.37, 3.09, 11.26], [-6.55, 3.09, 13.44], [-4.37, 1.54, 13.44], [-6.55, 0.0, 13.44], [-8.74, 6.18, 15.63], [-6.55, 4.63, 15.63], [-8.74, 3.09, 15.63], [-6.55, 3.09, 17.81], [-8.74, 1.54, 17.81], [-6.55, 0.0, 17.81], [-8.74, 0.0, 20.0], [-6.55, 4.63, 20.0], [-8.74, 3.09, 20.0], [-6.55, 3.09, 22.18], [-8.74, 1.54, 22.18], [-6.55, 0.0, 22.18], [-8.75, 6.16, 24.36], [-6.55, 4.61, 24.34], [-8.76, 3.08, 24.36], [-6.55, 3.07, 26.48], [-8.75, 1.51, 26.53], [-6.56, 0.04, 26.47], [-8.68, -0.0, 28.95], [-6.56, 4.71, 28.56], [-8.71, 3.18, 28.52], [-13.1, 6.03, 7.05], [-2.18, 4.55, 7.05], [-4.36, 2.91, 6.7], [-2.18, 3.08, 9.05], [-4.37, 1.53, 9.09], [-2.18, 0.02, 9.13], [-4.37, 6.18, 11.28], [-2.19, 4.63, 11.27], [0.0, 3.09, 11.26], [-2.18, 3.09, 13.44], [0.0, 1.54, 13.44], [-2.18, 0.0, 13.44], [-4.37, 6.18, 15.63], [-2.18, 4.63, 15.63], [-4.37, 3.09, 15.63], [-2.18, 3.09, 17.81], [-4.37, 1.54, 17.81], [-2.18, 0.0, 17.81], [-4.37, 0.0, 20.0], [-2.18, 4.63, 20.0], [-4.37, 3.09, 20.0], [-2.18, 3.09, 22.18], [-4.37, 1.54, 22.18], [-2.18, 0.0, 22.18], [-4.36, 6.16, 24.36], [-2.18, 4.64, 24.37], [-4.35, 3.08, 24.36], [-2.18, 3.1, 26.55], [-4.36, 1.51, 26.54], [-2.15, 0.05, 26.55], [-4.43, -0.0, 28.95], [-2.23, 4.71, 28.63], [-4.4, 3.18, 28.52], [-8.73, 6.03, 7.05], [-10.92, 4.55, 7.05], [-13.1, 2.91, 6.7], [-10.92, 3.08, 9.05], [-0.0, 1.53, 9.09], [-10.92, 0.02, 9.13], [-13.11, 6.18, 11.28], [-10.92, 4.63, 11.27], [-8.74, 3.09, 11.26], [-10.92, 3.09, 13.44], [-8.74, 1.54, 13.44], [-10.92, 0.0, 13.44], [0.0, 6.18, 15.63], [-10.92, 4.63, 15.63], [0.0, 3.09, 15.63], [-10.92, 3.09, 17.81], [0.0, 1.54, 17.81], [-10.92, 0.0, 17.81], [0.0, 0.0, 20.0], [-10.92, 4.63, 20.0], [0.0, 3.09, 20.0], [-10.92, 3.09, 22.18], [0.0, 1.54, 22.18], [-10.92, 0.0, 22.18], [-13.11, 0.01, 24.38], [-10.92, 4.64, 24.37], [-0.0, 3.1, 24.35], [-10.94, 3.1, 26.55], [-0.0, 1.59, 26.54], [-10.96, 0.05, 26.55], [-13.12, 0.07, 29.13], [-10.88, 4.7, 28.63], [-13.11, 3.25, 28.6], [-13.1, 1.04, 50.94], [-11.47, 6.15, 49.53], [-11.46, 2.02, 48.13], [-13.1, 0.95, 45.22], [-11.46, 6.07, 43.81], [-11.46, 1.93, 42.41], [-13.1, 0.95, 39.49], [-11.46, 6.07, 38.08], [-11.46, 1.93, 36.68], [0.01, 0.88, 33.93], [-11.49, 6.04, 32.53], [-11.56, 1.72, 30.91], [-3.27, 1.04, 50.94], [-1.64, 6.15, 49.53], [-1.63, 2.02, 48.13], [-3.27, 0.95, 45.22], [-1.63, 6.07, 43.81], [-1.63, 1.93, 42.41], [-3.27, 0.95, 39.49], [-1.63, 6.07, 38.08], [-1.63, 1.93, 36.68], [-3.35, 0.86, 33.77], [-1.59, 6.04, 32.52], [-1.52, 1.72, 30.9], [-1.63, 4.13, 50.94], [-13.1, 3.06, 49.53], [-13.1, 5.11, 48.13], [-1.63, 4.04, 45.22], [-13.1, 2.98, 43.81], [-13.1, 5.02, 42.41], [-1.63, 4.04, 39.49], [-13.1, 2.98, 38.08], [-13.1, 5.02, 36.68], [-1.68, 3.92, 33.81], [0.02, 2.84, 32.5], [0.01, 4.9, 31.15], [-6.55, 1.04, 50.94], [-4.91, 6.15, 49.53], [-4.91, 2.02, 48.13], [-6.55, 0.95, 45.22], [-4.91, 6.07, 43.81], [-4.91, 1.93, 42.41], [-6.55, 0.95, 39.49], [-4.91, 6.07, 38.08], [-4.91, 1.93, 36.68], [-6.54, 0.85, 33.6], [-4.87, 5.81, 32.37], [-4.83, 1.8, 30.69], [-4.91, 4.13, 50.94], [-3.27, 3.06, 49.53], [-3.27, 5.11, 48.13], [-4.91, 4.04, 45.22], [-3.27, 2.98, 43.81], [-3.27, 5.02, 42.41], [-4.91, 4.04, 39.49], [-3.27, 2.98, 38.08], [-3.27, 5.02, 36.68], [-4.91, 3.86, 33.66], [-3.11, 2.78, 32.35], [-3.14, 4.95, 30.92], [-9.83, 1.04, 50.94], [-8.19, 6.15, 49.53], [-8.19, 2.02, 48.13], [-9.82, 0.95, 45.22], [-8.19, 6.07, 43.81], [-8.19, 1.93, 42.41], [-9.82, 0.95, 39.49], [-8.19, 6.07, 38.08], [-8.19, 1.93, 36.68], [-9.74, 0.86, 33.78], [-8.23, 5.85, 32.35], [-8.26, 1.8, 30.7], [-8.19, 4.13, 50.94], [-6.55, 3.06, 49.53], [-6.55, 5.11, 48.13], [-8.19, 4.04, 45.22], [-6.55, 2.98, 43.81], [-6.55, 5.02, 42.41], [-8.19, 4.04, 39.49], [-6.55, 2.98, 38.08], [-6.55, 5.02, 36.68], [-8.18, 3.88, 33.67], [-6.57, 2.87, 32.27], [-6.55, 4.92, 30.9], [-11.46, 4.13, 50.94], [-9.83, 3.06, 49.53], [-9.83, 5.11, 48.13], [-11.46, 4.04, 45.22], [-9.82, 2.98, 43.81], [-9.82, 5.02, 42.41], [-11.46, 4.04, 39.49], [-9.82, 2.98, 38.08], [-9.82, 5.02, 36.68], [-11.41, 3.92, 33.82], [-9.96, 2.79, 32.35], [-9.95, 4.95, 30.91]], "largest_force_eV_per_A": 0.026}, "notes_on_the_results": {"warnings": ["Alone, the slab of TiPtSn has states deep in its gap, as a face that isn't fully reconstructed does. Its bare levels, the dipole and the work may therefore be far from a real surface's, and so may the line-up where the crystals hardly bond.", "The joined cell has next to no gap in r²SCAN, so the offsets depend on how the states there are filled."]}, "run_times": ["structure search with the learned potential PET-MAD and D3 (195 atoms): 184 s on 16 vCPUs (Intel Xeon).", "r²SCAN+rVV10 potentials and edges of a bulk crystal in our DFT code, 2 runs (3 atoms): 5 to 9 s each on 16 vCPUs (AMD EPYC, Intel Xeon).", "HSE06 band edges of a bulk crystal in our DFT code, 2 runs (3 atoms): 8 to 12 s each on 16 vCPUs (AMD EPYC, Intel Xeon).", "r²SCAN+rVV10 relaxation of a slab in our DFT code, 3 runs (96 to 195 atoms): 53 to 1,682 s each on 16 vCPUs (AMD EPYC, Intel Xeon).", "r²SCAN+rVV10 single point of a slab in our DFT code, 3 runs (96 to 195 atoms): 40 to 338 s each on 16 vCPUs (AMD EPYC, Intel Xeon)."]}